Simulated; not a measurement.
{"subject": "a clean grain boundary", "material": "C (diamond)", "boundary": "Σ5 (210)[001] symmetric tilt boundary", "method": "Plane-wave PAW DFT in our DFT code, at 0 K, without vibrations or spin–orbit coupling. The cell is a periodic bicrystal of 52 atoms, with two equivalent boundaries about 10 Å apart. r²SCAN relaxed its atoms (to 0.01 eV/Å, from a shaken start in place of the program's test for saddles) and its third vector, with the other two held at r²SCAN's bulk lattice. The boundary's energy is the bicrystal's excess over the perfect crystal, on the same k-points in the plane. The work of separation is the energy to part one boundary into two faces in 2 times its repeat, so it has no plastic work and no larger reconstruction. The faces are as the cut leaves them, and may keep part of the boundary. They may also be rough, or rebuild within that repeat as they relax. r²SCAN relaxed the faces on a coarser mesh, and their energy is on one as fine as the bicrystal's. Wherever its k-points in the plane aren't the bicrystal's, the work counts from a further single point of the bicrystal on them. The values in HSE06 and PBEsol are single points on r²SCAN's structures, scaled evenly to each method's own bulk volume. The bicrystal's mesh has 32 k-points (21 in HSE06), a Gaussian smearing of 0.01 eV is extrapolated to none, and the smooth cutoff's middle is 450 eV in r²SCAN, 390 eV in HSE06 and 450 eV in PBEsol. The search for lower electronic states was on for these energies.", "search": "Potentials only proposed the structures. 406 trials, many with annealing, varied the grains' slide and the boundary's number of atoms, in repeats of up to 2 coincidence cells. Most ran on Tersoff's and Kumagai's potentials for silicon, scaled to this lattice, and the learned potential PET-MAD ranked the best. The first two searches, which were independent, ended on the same energy. No other form came close on the potential, and r²SCAN relaxed this one. The cut is the weakest that the potential found in 513 trials, in the boundary's own repeat and a larger one. It tried flat and wavy cuts, and others from annealing which side each atom goes to, on a fitted count of broken bonds.", "lab_check": "Our energies of semiconductors' boundaries have no lab check, as we found no usable measurement in Si or Ge.", "our_tests": "These are of samples from all our crystals. Of 62 boundaries searched again, about three times as long and from other seeds, 4 fell by 3 to 5% in energy and no other by over 1%. In 30, grains 1.7 times as thick changed the energy by 1.3% on average (at most 6.5%), and the excess volume by 0.03 Å (10% of its mean). Relaxing 13 again, with no symmetry and the program's own tolerances and test for saddles, left 12 within 0.5%, while one grain of the other transformed. On six, VASP's r²SCAN was within 3% of our DFT code's in the work of separation, and in the energy within 4%, or 0.003 J/m² for a twin of 0.02.", "doubts": ["Its work of separation is an upper bound, as a larger repeat or a further search may find a weaker cut."], "geometry": {"relation": "The upper grain is the lower one turned by 180° about the boundary's normal.", "disorientation_deg": 36.9, "lower_grain's_directions": {"x": "[001]", "y": "[1-20]"}, "r²SCAN_lattice_constants_A": [3.56, 3.56, 3.56], "in_series": ["symmetric tilt about [001], at 53.1° (the tilt angle, which is 0° on (100))", "symmetric tilt about [11-2], at 101.5° (the tilt angle, which is 0° on (1-10))", "the misorientation of the (310) twin, on other planes through [001], at 45° (the plane's inclination to (310))"]}, "boundary_energy_J_m2": {"r²SCAN": 2.876, "HSE06": 2.916, "PBEsol": 2.731}, "work_of_separation_J_m2": {"r²SCAN": 7.84, "HSE06": 8.48, "PBEsol": 8.46}, "agreement": "The methods agree on the sign of the boundary's energy, and span 6% of r²SCAN's value. The methods agree on the sign of the work of separation, and span 8% of r²SCAN's value.", "in_the_RPA": {"method": "The RPA on r²SCAN's orbitals, structure and lattice, with a screening cutoff of 400 eV, beside r²SCAN on the same coarse mesh. Its convergence wasn't tested.", "mesh": [4, 3, 1], "boundary_energy_J_m2": {"RPA": 2.858, "r²SCAN": 2.87}}, "r²SCAN_plain_faces": {"about": "r²SCAN relaxed the perfect crystal's slab, 14 Å thick or more and in its smallest repeat, at the flat cut on this plane that the potential found weakest. Where the grains' planes differ, it's the mean of their two slabs. They weren't rebuilt, and here lie well above the faces that the boundary's own cut leaves. The work to those faces is the work of that cleaving less the boundary's energy.", "work_of_cleaving_the_perfect_crystal_J_m2": 12.28, "work_of_separation_to_those_faces_J_m2": 9.4}, "r²SCAN_form": {"about": "A bond joins atoms within 1.93 Å. An atom is disturbed if its nearest shells, of twelve or more atoms, lie, as a root mean square, over a tenth of the shortest bond from their places in either grain. A hole's radius is the distance from its middle to the nearest nucleus. Counts are for one boundary.", "excess_volume_A3_per_A2": 0.06, "repeat_in_coincidence_cells": 1, "repeat's_area_A2": 14.2, "the_boundary's_plane_is": "no mirror or glide plane", "disturbed_atoms_per_nm2": 77.6, "net_bonds_missing_per_nm2": 0.0, "bonds_cut_in_separation_per_nm2": 28.2, "shortest_distances_A": {"bicrystal": {"C–C": 1.49}, "bulk": {"C–C": 1.54}}, "roomiest_hole's_radius_A": {"bicrystal": 1.66, "bulk": 1.54}}, "r²SCAN_sites": {"about": "The 7 most disturbed of the boundary's unlike sites, and then the bulk's.", "columns": ["element", "height_over_the_boundary_A", "in_each_repeat", "bonds", "shortest_bond_A", "mean_bond_A", "voronoi_volume_A3", "bader_charge_e"], "rows": [["C", 0.0, 1, 4, 1.52, 1.56, 5.8, -0.03], ["C", 0.52, 2, 4, 1.49, 1.54, 5.7, -0.02], ["C", 0.75, 2, 4, 1.5, 1.57, 6.0, 0.0], ["C", 1.21, 2, 4, 1.5, 1.53, 5.6, 0.02], ["C", 1.69, 2, 4, 1.49, 1.52, 5.4, 0.02], ["C", 1.99, 2, 4, 1.54, 1.57, 5.9, -0.02], ["C", 2.4, 2, 4, 1.54, 1.55, 5.7, 0.0], ["C", "bulk", null, 4, 1.54, 1.54, 5.6, 0.0]]}, "band_edges_eV": {"about": "The bicrystal's levels are of its sampled k-points alone, which can miss their extremes by tenths of an eV, and a level within about 0.05 eV of an edge can't be told from it. The grains' edges are the perfect crystal's, aligned by the potentials at the atoms in their middles, and where the grains differ, the edge nearer to midgap is taken, and their offset alone narrows the cell's gap. A level beyond its edge, or a gap wider than the crystal's, comes from that sampling or the thin grains, and means only that no level was found in the gap there.", "r²SCAN": {"gap": 3.93, "the_perfect_crystal's_gap": 4.36, "highest_filled_level_over_the_valence_edge": -0.15, "lowest_empty_level_over_the_conduction_edge": -0.59}, "HSE06": {"gap": 5.14, "the_perfect_crystal's_gap": 5.36, "highest_filled_level_over_the_valence_edge": -0.16, "lowest_empty_level_over_the_conduction_edge": -0.38}, "PBEsol": {"gap": 3.62, "the_perfect_crystal's_gap": 4.03, "highest_filled_level_over_the_valence_edge": -0.15, "lowest_empty_level_over_the_conduction_edge": -0.55}}, "r²SCAN_structure": {"about": "The relaxed bicrystal, in Cartesian Å. One boundary lies at z = 10.41, and the other at about 0.", "cell": [[3.56, 0.0, 0.0], [1.78, 3.98, 0.0], [0.0, 0.0, 20.828]], "atoms": ["C 3.56 0.67 0.00", "C 2.36 1.59 0.52", "C 3.22 2.81 0.75", "C 0.64 0.01 1.21", "C 1.54 1.17 1.69", "C 4.19 2.39 1.99", "C 5.07 3.58 2.40", "C 2.42 0.79 2.85", "C 3.30 2.00 3.21", "C 2.41 3.18 3.61", "C 1.52 0.39 4.02", "C 4.20 1.60 4.41", "C 1.52 2.79 4.81", "C 2.41 0.00 5.21", "C 3.30 1.19 5.61", "C 2.42 2.39 6.01", "C 3.30 3.59 6.39", "C 0.63 0.80 6.81", "C 1.52 1.98 7.21", "C 4.20 3.19 7.57", "C 3.29 0.40 8.02", "C 2.41 1.59 8.42", "C 3.32 2.81 8.72", "C 2.42 3.97 9.20", "C 1.44 1.17 9.67", "C 4.14 2.39 9.90", "C 1.78 3.31 10.41", "C 2.98 2.39 10.93", "C 2.12 1.17 11.16", "C 4.70 3.97 11.63", "C 3.80 2.81 12.11", "C 1.15 1.59 12.40", "C 0.27 0.40 12.81", "C 2.93 3.19 13.26", "C 2.04 1.98 13.62", "C 2.93 0.80 14.02", "C 3.82 3.59 14.43", "C 1.14 2.39 14.82", "C 3.82 1.19 15.22", "C 1.15 0.00 15.62", "C 2.04 2.79 16.02", "C 2.92 1.60 16.42", "C 2.04 0.39 16.81", "C 4.71 3.18 17.22", "C 3.82 2.00 17.62", "C 1.15 0.79 17.98", "C 2.05 3.58 18.43", "C 2.93 2.39 18.84", "C 2.02 1.17 19.14", "C 2.92 0.01 19.62", "C 3.90 2.81 20.08", "C 1.20 1.59 20.31"]}, "notes_on_the_results": {"doubts": ["In r²SCAN, HSE06 and PBEsol the cleaved cell is spin-polarised."]}, "run_times": ["search for the boundary's low forms, on Tersoff's potential for silicon (in LAMMPS) and the learned potential PET-MAD: 370 s on 16 vCPUs (AMD EPYC).", "search for the boundary's low forms, on Kumagai's potential for silicon (in LAMMPS) and the learned potential PET-MAD: 426 s on 16 vCPUs (AMD EPYC).", "r²SCAN relaxation of the bulk, in our DFT code (2 atoms): 4 s on 16 vCPUs (AMD EPYC).", "r²SCAN relaxation of one form of the boundary, with single points of it and of the perfect crystal, in our DFT code (52 atoms): 42 s on 8 vCPUs (Intel Xeon).", "r²SCAN single points of the bicrystal and the perfect crystal, in our DFT code (52 atoms): 21 s on 16 vCPUs (AMD EPYC).", "search for the weakest cut, on the learned potential PET-MAD, 2 runs (52 to 104 atoms): 58 to 67 s each on 16 vCPUs (AMD EPYC, Intel Xeon).", "r²SCAN relaxation and single point of the cleaved cell, in our DFT code, 2 runs (52 atoms): 91 to 125 s each on 16 vCPUs (Intel Xeon 6975P-C, Intel Xeon Platinum 8488C).", "search for the weakest cut, by annealing on broken bonds and then on the learned potential PET-MAD, 2 runs (52 to 104 atoms): 70 to 200 s each on 16 vCPUs (Intel Xeon).", "r²SCAN relaxation and single point of the cleaved cell, in our DFT code (104 atoms): 41 s on one H100.", "r²SCAN single point of the bicrystal, on the k-points of its wider cleaved cell, in our DFT code (52 atoms): 9 s on one H100.", "HSE06 relaxation of the bulk, in our DFT code (2 atoms): 16 s on 16 vCPUs (AMD EPYC).", "HSE06 single points of the bicrystal and the perfect crystal, in our DFT code (52 atoms): 18 s on one H100.", "HSE06 single point of the cleaved cell, in our DFT code (104 atoms): 34 s on one H100.", "HSE06 single point of the bicrystal, on the k-points of its wider cleaved cell, in our DFT code (52 atoms): 15 s on one H100.", "PBEsol relaxation of the bulk, in our DFT code (2 atoms): 5 s on 16 vCPUs (AMD EPYC).", "PBEsol single points of the bicrystal and the perfect crystal, in our DFT code (52 atoms): 80 s on 8 vCPUs (Intel Xeon).", "PBEsol single point of the cleaved cell, in our DFT code (104 atoms): 20 s on one H100.", "PBEsol single point of the bicrystal, on the k-points of its wider cleaved cell, in our DFT code (52 atoms): 9 s on one H100.", "search for the perfect crystal's weakest flat cut, on the learned potential PET-MAD (36 atoms): 43 s on 8 vCPUs (AMD EPYC).", "r²SCAN relaxation and single point of the cleaved cell, in our DFT code (36 atoms): 115 s on 8 vCPUs (Intel Xeon).", "r²SCAN and RPA single points of the bicrystal and the perfect crystal, in our DFT code (52 atoms): 28 s on one H100."]}